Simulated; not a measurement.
{"formula": "TlCeAgS3", "space_group": "Cmcm", "property": "effective masses", "method": {"name": "r²SCAN+rVV10 without spin–orbit coupling or phonons, as the bare bands' conductivity masses, averaged over each edge's carriers at 300 K", "program": "The DFT code and BoltzTraP2 26.3.1"}, "notes": ["A carrier's mass is the harmonic mean over directions.", "The distance to the next band is the least at one k-point, among the states within 0.1 eV of the edge.", "A density-of-states mass gives the effective density of states at 300 K, and can lie under the conductivity mass where a band isn't parabolic.", "Spin–orbit coupling on its heavy atoms can change the masses markedly.", "Values are capped at 50 mₑ. A heavier mass is only rough, and the interpolation's noise can make it far too light.", "Coordinates of k are in the reciprocal axes of the conventional cell.", "The remaining notes are on the crystal's structure and ground state.", "r²SCAN leaves the 4f electron of trivalent Ce at the Fermi level, which can make an insulator a metal. A partly filled 4f shell has several states in r²SCAN, and a calculation can end in one that is up to 0.1 eV per atom above the lowest.", "r²SCAN+rVV10 puts Cu's and Ag's filled d levels too high, so such a compound's gap is typically 0.6 to 1.1 eV too narrow, and can close.", "With spin–orbit coupling a gap in r²SCAN+rVV10 is usually too narrow, so it needn't be nearer the real one than the gap without."], "caution": "Some of these results are doubtful; see the notes after them.", "values": {"electron_mass_mₑ": "over 50", "electron_masses_by_direction_mₑ": {"along a": 34, "along c": "over 50", "along b": "over 50"}, "electron_density_of_states_mass_mₑ": 28, "effective_density_of_conduction_states_at_300_K_per_cm3": 3.7e+21, "conduction_bottom_at": "near k = (0.43, 1, 0)", "distance_to_the_next_conduction_band_eV": 0.0, "hole_mass_mₑ": 1.6, "hole_masses_by_direction_mₑ": {"along a": 1.4, "along c": 1.5, "along b": 2.2}, "hole_density_of_states_mass_mₑ": 2.2, "effective_density_of_valence_states_at_300_K_per_cm3": 8.4e+19, "valence_top_at": "near k = (0, 0.22, 0)", "distance_to_the_next_valence_band_eV": 0.07}, "structure": {"cell": {"a": 4.116, "b": 13.442, "c": 10.608}, "sites": [["Tl", "4c", 0, 0.2655, 0.25], ["Ag", "4c", 0, 0.5576, 0.25], ["Ce", "4a", 0, 0, 0], ["S", "4c", 0, 0.9399, 0.25], ["S", "8f", 0, 0.3685, 0.5368]], "relaxed_in": "r²SCAN+rVV10", "starting_structure": "a guess, made by putting other elements into another crystal's structure, and relaxing or resizing it with learned potentials"}, "ground_state": {"method": "r²SCAN+rVV10", "program": "dft", "energy_above_hull_meV_per_atom": 0, "magnetic_order": "none"}, "notes_on_the_results": {"notes": ["The conduction band comes within 0.02 eV of its bottom at a point near k = (0, 0.22, 0) too.", "Electrons, whose edge lies at a point near k = (0.43, 1, 0): 34.5 mₑ along a, 52 along c and 180 along b, with a harmonic mean of 56. Their band comes within 0.02 eV of that edge at a point near k = (0, 0.22, 0), where the gap counts as direct. Their density-of-states mass, with all bands and valleys, is 27.7 mₑ. At the edge's own wavevector, the next band lies 0.04 eV higher. Among the states within 0.1 eV of the edge, that vertical distance falls to zero.", "HSE06 puts the conduction bottom near k = (0.44, 0, 0), so the electrons' masses may differ from these.", "HSE06 puts the valence top at Γ, so the holes' masses may differ from these.", "The gap of these bands, 0.72 eV, is well under HSE06's with spin–orbit coupling, 1.25, so their edges may be other states than the real ones, or have other shapes.", "The conduction band may be cerium's 4f, which r²SCAN misplaces.", "The remaining notes are on the crystal's structure and ground state.", "Its Ce comes out tetravalent, with no moment, which is doubtful in a compound without N, O, F or Cl: in our tests Ce was trivalent in all 30 such compounds that had a gap and a measured structure, though most of their formulas ask for that. So the real crystal, if it exists, may have moments on Ce, and then a narrower gap or none, whatever the method's usual error."], "on_the_method": {"known_error": "We have no test on bands as narrow as its electrons', whose masses depend strongly on the functional, and whose real carriers often hop as small polarons."}}, "run_times": {"this_property": ["r²SCAN+rVV10 single point with band energies, 5 runs (12 atoms, 96 k-points): from 5 s (bands at 48 k-points) to 16 s (bands at 246 k-points) on 16 vCPUs, summing to 49 s.", "r²SCAN+rVV10 single point with band energies (12 atoms, 96 k-points, bands at 2 k-points): 16 s on 4 vCPUs (Intel Xeon).", "BoltzTraP2, band interpolation and Boltzmann transport (12 atoms, 16 bands, 473 irreducible k-points): 7 s on 4 vCPUs (Intel Xeon).", "Together these used 15 vCPU-minutes."]}}